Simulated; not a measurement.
{"title": "Diffusion of V through W₂C, as an interstitial", "series": ["Guests in W₂C, between the sites", "V in conducting carbides, between the sites"], "method": "Plane-wave PAW DFT in our DFT code, in a neutral periodic cell of the ideal crystal, of fixed size, at 0 K, with no zero-point energy or spin–orbit coupling. The learned potential PET-OMat-S 1.0 proposed starting structures, and gives none of the values. r²SCAN relaxed them with quicker settings: a 2×2×2 k-mesh, a smearing of 0.2 eV, coarser grids, larger cores for a host's late metals, and plane waves that fade out around 390 eV. r²SCAN's energies are single points at those structures, on a 6×6×6 mesh (interpolated from a coarser one) with that cutoff at 390 eV and a search for lower electronic and magnetic states, and are extrapolated from a smearing of 0.1 eV to none. PBEsol, RPBE and optB86b-vdW gave single points on the coarse mesh, with spin only where r²SCAN has moments and with those structures stretched to each one's own lattice, and take r²SCAN's correction for the mesh.", "search": "The potential found 18 forms and tried 62 paths between them. r²SCAN then made 20 relaxations, screened the saddles that could matter by single points, and made 9 climbing-image elastic bands, from bent starts. No saddle's vibrations were calculated. The search lets the guest push out a host atom that stays near, but adds no other defect to the ideal crystal. This is diffusion through the perfect lattice, while in a real film grain boundaries are often much faster.", "definitions": "The migration barrier is the highest saddle of the lowest path found on which the guest can travel without end, over the defect's lowest form. The highest saddle over the guest's own element is the solution energy plus the barrier. The guest comes from body-centred cubic V. The host's formation energy takes its carbon from diamond. A relaxation volume is by how much the defect would swell the crystal at a fixed shape (which the bulk modulus also assumes), and directions are on the conventional cell's three axes.", "known_errors": "Interstitials' barriers in compounds haven't been checked against measurements. In tests, a final mesh 1.6 times as dense moved 9 barriers by 0.01 eV on average (0.4% of their size, and 0.03 eV at most), and 21 vacancies' formation energies by 0.03 eV on average (1.4% of their size, and 0.13 eV at most). Cells of twice the size moved 14 barriers by 0.09 eV on average (3.0% of their size, and 0.39 eV at most), and 12 vacancies' formation energies by 0.07 eV on average (2.3% of their size, and 0.29 eV at most). VASP in our DFT code's place moved 7 barriers by 0.01 eV on average (0.3% of their size, and 0.02 eV at most), and 4 vacancies' formation energies by 0.01 eV on average (0.3% of their size, and 0.02 eV at most). The search can miss a lower path or form. Of 53 routes that a test searched again, twice as hard and with other potentials, 4 ended with a saddle or a resting form over 0.1 eV lower, and 2 with one that much higher, by up to 23% of the barrier. ", "host": {"name": "W₂C", "structure": "ε-Fe₂N type, a hexagonal metal with half its octahedral holes filled", "space_group": "P-31m (162)", "r²SCAN lattice constants, Å": [5.226, 5.226, 4.745], "r²SCAN bulk modulus, GPa": 352, "supercell": "108 sites, at least 11.48 Å from their images", "formation energy, eV per atom": {"r²SCAN": -0.03, "PBEsol": -0.08, "RPBE": -0.05, "optB86b-vdW": -0.07}, "r²SCAN mean Bader charges, e": {"W": 0.89, "C": -1.78}, "r²SCAN chemical potentials, in eV from the pure elements'": {"W-rich": {"W": 0.0, "C": -0.08}, "C-rich": {"W": -0.04, "C": 0.0}}}, "values": {"migration barrier, eV": {"r²SCAN": 1.19, "PBEsol": 1.26, "RPBE": 1.12, "optB86b-vdW": 1.2}, "solution energy, eV": {"r²SCAN": 3.85, "PBEsol": 3.9, "RPBE": 3.97, "optB86b-vdW": 3.73}, "highest saddle over the guest's own element, eV": {"r²SCAN": 5.04, "PBEsol": 5.16, "RPBE": 5.09, "optB86b-vdW": 4.93}, "directions": "That barrier is for travel within the (0 0 1) plane or any equivalent.", "migration barrier in all three dimensions, eV": {"r²SCAN": 2.07, "PBEsol": 2.2, "RPBE": 1.94, "optB86b-vdW": 2.11}, "agreement": "r²SCAN, PBEsol, RPBE and optB86b-vdW put the migration barrier from 1.12 to 1.26 eV, a spread of 12% of r²SCAN's value."}, "rates": {"about": "Each is log₁₀ of a rate in s⁻¹, as ν exp(−E/kT) with that functional's energy. ν is 5.3 THz, the frequency in a sine-shaped well of the limiting hop's r²SCAN height, length and mass. That leaves out the entropy and the number of equivalent hops, which can add two or more decades, and an error of 0.1 eV is 0.75 decades at 400 °C.", "one interstitial's passages over the highest saddle": {"100 °C": {"r²SCAN": -3.3, "PBEsol": -4.3, "RPBE": -2.4, "optB86b-vdW": -3.4}, "400 °C": {"r²SCAN": 3.8, "PBEsol": 3.3, "RPBE": 4.3, "optB86b-vdW": 3.8}, "800 °C": {"r²SCAN": 7.1, "PBEsol": 6.8, "RPBE": 7.5, "optB86b-vdW": 7.1}}}, "the lowest form, in r²SCAN": {"form": "The guest lies off the sites, 1.58 Å from the nearest. Empty or shared site: W (1.6 Å from the guest). An atom of W (2.3 Å from the guest) lies off the sites, 2.21 Å from an atom of C.", "guest's nearest atoms' distances, Å": {"C": [2.17, 2.27, 2.28, 2.28], "W": [2.3, 2.39, 2.39, 2.65, 2.65, 2.73]}, "guest's Bader charge, e": 0.91, "guest's Bader volume, Å³": 8.6, "guest's moment, μB": 0.0, "relaxation volume, Å³": 12.2, "atoms around the guest (x y z from it, Å)": "C 0.28 0.49 -2.09; C 0.30 0.52 2.19; C 0.36 -2.25 0.01; C -2.13 -0.81 0.01; W -0.80 -1.39 -1.65; W 1.58 -1.07 1.43; W -1.72 0.83 1.43; W -0.59 2.26 -1.25; W 2.25 0.62 -1.25; W 1.23 2.12 1.21; W -1.38 -2.39 1.15; C 3.06 -0.91 -0.02; C -2.32 2.19 -0.02; W 2.09 -2.38 -1.17; W -3.11 0.62 -1.17"}, "the highest saddle, in r²SCAN": {"on a hop in which": "the guest moves 1.41 Å", "guest's nearest atoms' distances, Å": {"C": [2.13, 2.17], "W": [2.32, 2.38, 2.47, 2.52, 2.56]}, "guest's Bader charge, e": 0.77, "guest's Bader volume, Å³": 9.4, "guest's moment, μB": 0.0, "relaxation volume, Å³": 15.4, "atoms around the guest (x y z from it, Å)": "C -0.34 0.66 -2.00; C -0.27 -2.14 0.24; W 0.24 -1.49 -1.76; W -1.16 -0.95 1.85; W 1.52 0.91 1.73; W -2.19 0.88 -0.91; W 0.61 2.35 -0.82; W -1.15 2.22 1.56; C -0.31 0.76 2.85; W 1.42 -2.22 1.53; C 2.25 -0.83 -2.09; W -2.20 -2.19 -0.67; W 3.10 0.70 -0.79; C 2.32 2.28 0.36"}, "path": {"about": "Energies here are r²SCAN's with the quicker settings, over form A, which is the lowest with the final ones. These hops can be repeated without end, and each round advances the guest by 2.61 Å along [1 0 0] on average.", "forms": {"A": {"energy, eV": 0.0, "form": "The guest lies off the sites, 1.58 Å from the nearest. Empty or shared site: W (1.6 Å from the guest). An atom of W (2.3 Å from the guest) lies off the sites, 2.21 Å from an atom of C."}, "B": {"energy, eV": 0.61, "form": "The guest lies off the sites, 0.81 Å from the nearest. Empty or shared site: W (0.8 Å from the guest). An atom of W (2.3 Å from the guest) lies off the sites, 2.14 Å from an atom of C."}, "C": {"energy, eV": 0.73, "form": "The guest lies off the sites, 1.73 Å from the nearest."}, "D": {"energy, eV": 0.79, "form": "The guest lies off the sites, 2.1 Å from the nearest."}}, "hops": [{"from": "B", "to": "C", "in which": "the guest moves 1.41 Å", "top, eV": 1.19}, {"from": "C", "to": "D", "in which": "the guest moves 0.59 Å", "top, eV": 0.83}, {"from": "D", "to": "C", "in which": "the guest moves 0.59 Å", "top, eV": 0.83}, {"from": "C", "to": "B", "in which": "the guest moves 1.41 Å", "top, eV": 1.19}]}, "run_times": ["r²SCAN relaxation of the perfect supercell, in our DFT code (108 atoms): 67 s on 16 vCPUs (AMD EPYC).", "r²SCAN single points at the full cutoff, on the fine mesh with a search for lower electronic states, and on the coarse mesh, in our DFT code (108 atoms): 390 s on 32 vCPUs (AMD EPYC).", "single points in PBEsol, RPBE, optB86b-vdW, in our DFT code (108 atoms): 149 s on 8 vCPUs (AMD EPYC).", "relaxations of a reference crystal or molecule in each functional, in our DFT code, 8 runs (1 to 9 atoms): 4 to 70 s each on 8 vCPUs (AMD EPYC).", "a search for forms and paths with the learned potential PET-OMat-S 1.0, which only proposes structures (109 atoms): 1,427 s on 8 vCPUs (AMD EPYC).", "a stretch of the search for the lowest path, which is many r²SCAN relaxations and elastic bands, in our DFT code (109 atoms): 274 s on one H100.", "r²SCAN single points at the full cutoff, on the fine mesh with a search for lower electronic states, and on the coarse mesh, in our DFT code, 3 runs (109 atoms): 29 to 34 s each on one H100.", "single points in PBEsol, RPBE, optB86b-vdW, in our DFT code (109 atoms): 32 s on one H100."]}